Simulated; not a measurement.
{"material": "P2₁2₁2₁ As₂O₅(110) on Cmce P(010)", "family": "junctions of semiconductors and insulators", "design": {"substrate": "P", "film": "As2O5", "fit": 1}, "method": "One abrupt interface between two stoichiometric slabs in vacuum, at 0 K, with the film strained to the substrate. Indices are on the axes of each space group's standard setting. Each crystal was relaxed beforehand in r²SCAN+rVV10 in VASP. The learned potential PET-MAD ranked its faces and endings, and with D3 chose the arrangement, and but for magnetic metals and some other magnets set the film's thinning and inner displacements and each slab's far face, which DFT holds as they are. r²SCAN+rVV10 in our DFT code (PAW, 480 eV, dipole correction) relaxed up to 6 Å on each side of the interface, and the same atoms of each slab alone, for up to three pairs of endings. The values are those of the pair with the highest work of separation less the cost of its two cuts, which is the potential's less what the bare slabs gain in DFT. Band edges are those of the unstrained bulk crystals in HSE06, plus any spin–orbit shift from r²SCAN in VASP, lined up by the atoms' potentials in each slab's middle, and followed to the interface along any field there.", "check_against_measurements": {"summary": "The valence offsets were compared with published measurements on 103 pairs, whatever face was measured, and the conduction offsets on 40, many of them derived from measured gaps. They were 0.91 and 0.93 eV off (root mean square). Half of the valence offsets were within 0.38 eV, but 19 missed by over 1 eV, and the worst by 3.9 eV. Sorted afterwards, those with a face that is said to be made neutral by a partly filled plane, or with a warning of a field, did no better than predicting no change, and those with a gap of over 6 eV were about 1.2 eV off. The work and the dipole are unchecked. About a fifth of the library was added after this comparison: most of its magnets, ordered alloys and semimetals, every crystal of over 24 atoms, and those with Pr, Nd or a noble gas.", "properties": {"valence offset": {"bar": "missed, with a mean error in a change of 0.92 eV, against a bar of 0.35 and 1.76 for predicting no change", "least_change_taken_as_resolved": "0.95 eV"}, "conduction offset": {"bar": "missed, with a mean error in a change of 0.70 eV, against a bar of 0.35 and 1.42 for predicting no change", "least_change_taken_as_resolved": "0.95 eV"}}}, "known_limit": "Our DFT code often warns that a k-mesh, which is shifted off Γ, lacks the crystal's symmetry. For 107 bulk crystals with that warning, the HSE06 gaps were within 0.1 eV of VASP's. Its effect on the slabs is untested.", "warnings": ["Only those faces of As₂O₅ that have small cells were tried, so it may have one of lower energy.", "Nothing tests how far the two crystals would react in time, or whether this interface could be grown. Other faces, endings or oxygen contents can give very different values."], "caution": "Some of these results are doubtful; see the notes after them.", "substrate": {"formula": "P", "space_group": "Cmce", "lattice_lengths_A": [3.287, 10.659, 4.484], "face": "(010)", "cells_in_the_ending": 1, "outer_planes_before_relaxing": "P₂, P₂ at 2.1 Å", "hse06_gap_eV": 0.39, "r2scan_rvv10_gap_without_spin_orbit_coupling_eV": 0.01, "spin_orbit_coupling_included": false, "bare_ionisation_energy_eV": 4.67, "bare_electron_affinity_eV": 4.28}, "film": {"formula": "As2O5", "space_group": "P2_12_12_1", "lattice_lengths_A": [4.635, 8.477, 8.655], "face": "(110)", "cells_in_the_ending": 1, "outer_planes_before_relaxing": "AsO, O₂ at 0.4 Å, AsO₃ at 1.2 Å, AsO₃ at 1.4 Å (the cut goes through a plane of As₂O₄, and leaves it partly filled, with AsO)", "on_the_relaxed_bare_face": "each element's outermost atom lies at a depth of 0.0 Å for As and 0.0 Å for O", "note": "The lattice lengths are the unstrained crystal's, and the bare levels the strained film's.", "hse06_gap_eV": 3.79, "r2scan_rvv10_gap_without_spin_orbit_coupling_eV": 2.52, "spin_orbit_coupling_included": true, "bare_ionisation_energy_eV": 9.43, "bare_electron_affinity_eV": 5.64}, "fit": "1 cell of As₂O₅(110) on 6 of P(010), with [001] along [001], in 88.4 Å² and 260 atoms; the film is strained by +3.6% and +2.1% in the plane and −1.6% along its normal", "values": {"valence_offset_eV": -3.06, "conduction_offset_eV": 0.33, "work_of_separation_J_per_m2": 0.37, "shortest_distance_across_A": 1.62, "interface_dipole_eV": 1.69, "alignment": "straddling (type I), with the lower conduction edge in P and the higher valence edge in P"}, "standard_errors": {}, "definitions": {"valence_offset_eV": "The film's valence edge less the substrate's.", "conduction_offset_eV": "The film's conduction edge less the substrate's.", "work_of_separation_J_per_m2": "The energy to part the interface into two relaxed slabs, with the film still strained.", "shortest_distance_across_A": "The shortest distance between an atom of the substrate and one of the film.", "interface_dipole_eV": "How far joining raises the film's levels against the substrate's, from where a common vacuum level puts them."}, "search": ["the learned potential PET-MAD, with D3's dispersion, relaxed 32 placings, and has a work of separation of 0.43 J/m² for this one", "P ends, before relaxing and in one cell of its face, in P₂, P₂ at 2.1 Å", "As₂O₅ ends, before relaxing and in one cell of its face, in AsO, O₂ at 0.4 Å, AsO₃ at 1.2 Å, AsO₃ at 1.4 Å (the cut goes through a plane of As₂O₄, and leaves it partly filled, with AsO)", "As₂O₅ is chiral, and the search may have laid it in either hand"], "other_endings": [], "bonding": "shortest distance across 1.62 Å (O–P, the film's atom first); contacts within 1.17 times their covalent radii and 0.7 Å of both atoms' shortest: O–P 2.3 per nm² at 1.62–1.70 Å", "structure": {"cell_A": [[0.0, 8.967, 0.0], [-9.861, 0.0, 0.0], [0.0, 0.0, 60.48]], "symbols": "P P P P P P P P P P P P P P P P P P P P P P P P P P P P P P P P P P P P P P P P P P P P P P P P P P P P P P P P P P P P P P P P P P P P P P P P P P P P P P P P P P P P P P P P P P P P P P P P P P P P P P P P P P P P P P P P P P P P P P P P As O O O O O As O O O As O As O O As O As O O O As O O O O O As As O O O O O As O O O As O As O O As O As O O O As O O O O O As As O O O O O As O O O As O As O O As O As O O O As O O O O O As As O O O O O As O O O As O As O O As O As O O O As O O O O O As As O O O O O As O O O As O As O O As O As O O O As O O O O O As", "substrate_atoms": 120, "positions_from_the_learned_potential_A": [[-4.94, 1.89, 7.54], [-6.58, 0.44, 7.54], [-4.94, 2.67, 9.63], [-6.58, 4.14, 9.63], [-6.57, 1.85, 12.85], [-4.93, 0.39, 12.85], [-6.57, 2.63, 14.96], [-4.93, 4.1, 14.96], [-4.93, 1.85, 18.18], [-6.57, 0.39, 18.18], [-4.93, 2.63, 20.29], [-6.57, 4.1, 20.29], [-6.57, 1.85, 23.51], [-4.93, 0.39, 23.51], [-6.57, 2.63, 25.62], [-4.93, 4.1, 25.62], [-4.97, 1.72, 28.75], [-6.56, 0.21, 28.93], [-4.95, 2.58, 30.81], [-6.62, 3.98, 30.97], [-4.94, 6.38, 7.54], [-6.58, 4.92, 7.54], [-4.94, 7.16, 9.63], [-6.58, 8.62, 9.63], [-6.57, 6.34, 12.85], [-4.93, 4.87, 12.85], [-6.57, 7.11, 14.96], [-4.93, 8.58, 14.96], [-4.93, 6.34, 18.18], [-6.57, 4.87, 18.18], [-4.93, 7.11, 20.29], [-6.57, 8.58, 20.29], [-6.57, 6.34, 23.51], [-4.93, 4.87, 23.51], [-6.57, 7.11, 25.62], [-4.93, 8.58, 25.62], [-4.94, 6.16, 29.07], [-6.6, 4.75, 28.87], [-4.89, 7.17, 31.09], [-6.63, 8.52, 31.11], [-1.65, 1.89, 7.54], [-3.3, 0.44, 7.54], [-1.65, 2.67, 9.63], [-3.3, 4.14, 9.63], [-3.29, 1.85, 12.85], [-1.64, 0.39, 12.85], [-3.29, 2.63, 14.96], [-1.64, 4.1, 14.96], [-1.64, 1.85, 18.18], [-3.29, 0.39, 18.18], [-1.64, 2.63, 20.29], [-3.29, 4.1, 20.29], [-3.29, 1.85, 23.51], [-1.64, 0.39, 23.51], [-3.29, 2.63, 25.62], [-1.64, 4.1, 25.62], [-1.59, 1.75, 28.72], [-3.29, 0.28, 28.67], [-1.71, 2.4, 30.83], [-3.24, 3.97, 30.88], [-1.65, 6.38, 7.54], [-3.3, 4.92, 7.54], [-1.65, 7.16, 9.63], [-3.3, 8.62, 9.63], [-3.29, 6.34, 12.85], [-1.64, 4.87, 12.85], [-3.29, 7.11, 14.96], [-1.64, 8.58, 14.96], [-1.64, 6.34, 18.18], [-3.29, 4.87, 18.18], [-1.64, 7.11, 20.29], [-3.29, 8.58, 20.29], [-3.29, 6.34, 23.51], [-1.64, 4.87, 23.51], [-3.29, 7.11, 25.62], [-1.64, 8.58, 25.62], [-1.57, 6.16, 28.73], [-3.28, 4.76, 28.81], [-1.61, 6.92, 30.81], [-3.17, 8.47, 30.74], [-8.23, 1.89, 7.54], [-0.01, 0.44, 7.54], [-8.23, 2.67, 9.63], [-0.01, 4.14, 9.63], [0.0, 1.85, 12.85], [-8.22, 0.39, 12.85], [0.0, 2.63, 14.96], [-8.22, 4.1, 14.96], [-8.22, 1.85, 18.18], [0.0, 0.39, 18.18], [-8.22, 2.63, 20.29], [0.0, 4.1, 20.29], [0.0, 1.85, 23.51], [-8.22, 0.39, 23.51], [0.0, 2.63, 25.62], [-8.22, 4.1, 25.62], [-8.2, 1.73, 28.92], [-9.82, 0.26, 28.79], [-8.13, 2.37, 31.05], [-0.01, 3.66, 31.58], [-8.23, 6.38, 7.54], [-0.01, 4.92, 7.54], [-8.23, 7.16, 9.63], [-0.01, 8.62, 9.63], [0.0, 6.34, 12.85], [-8.22, 4.87, 12.85], [0.0, 7.11, 14.96], [-8.22, 8.58, 14.96], [-8.22, 6.34, 18.18], [0.0, 4.87, 18.18], [-8.22, 7.11, 20.29], [0.0, 8.58, 20.29], [0.0, 6.34, 23.51], [-8.22, 4.87, 23.51], [0.0, 7.11, 25.62], [-8.22, 8.58, 25.62], [-8.23, 6.22, 28.82], [-9.81, 4.73, 28.89], [-8.21, 6.95, 30.95], [-9.85, 8.41, 30.87], [-5.22, 5.71, 52.94], [-6.93, 5.21, 52.75], [-4.2, 1.9, 52.9], [-8.61, 7.86, 52.71], [-6.58, 2.8, 51.88], [-5.15, 7.15, 51.82], [-7.7, 4.17, 51.54], [-4.46, 4.55, 51.82], [-9.17, 5.22, 51.59], [-1.76, 1.97, 51.43], [-4.82, 2.83, 51.75], [-1.83, 0.54, 51.6], [-9.03, 6.99, 51.43], [-8.86, 2.76, 51.37], [-0.76, 7.28, 50.81], [-0.34, 2.33, 50.41], [-6.98, 4.52, 50.03], [-4.74, 7.53, 50.21], [-7.77, 7.09, 50.21], [-0.08, 0.79, 49.78], [-5.14, 0.23, 50.1], [-1.65, 8.65, 49.96], [-4.27, 2.67, 50.11], [-3.05, 7.39, 50.0], [-0.84, 3.56, 49.36], [-5.49, 6.45, 49.14], [-2.66, 0.89, 49.06], [-7.33, 5.92, 48.91], [-4.39, 1.38, 48.85], [-9.05, 5.44, 48.72], [-6.19, 2.02, 48.63], [-0.96, 8.03, 48.41], [-8.58, 2.89, 48.01], [-7.51, 7.29, 47.75], [-0.04, 4.19, 47.77], [-6.6, 4.8, 47.63], [-1.54, 5.28, 47.72], [-3.82, 2.68, 47.66], [-6.93, 3.1, 47.58], [-4.74, 0.12, 47.59], [-1.51, 6.93, 47.27], [-1.0, 2.8, 46.87], [-3.11, 7.19, 46.81], [-2.6, 2.44, 46.48], [-9.16, 4.66, 46.23], [-7.04, 7.55, 46.16], [-0.26, 7.19, 46.14], [-2.59, 0.78, 46.07], [-7.34, 0.26, 46.1], [-4.07, 8.64, 45.99], [-6.46, 2.79, 46.0], [-5.39, 7.35, 45.79], [-3.15, 3.48, 45.26], [-7.81, 6.51, 45.06], [-4.94, 0.91, 45.02], [-9.57, 5.87, 44.96], [-6.67, 1.38, 44.81], [-1.43, 5.35, 44.78], [-8.46, 2.02, 44.68], [-3.24, 8.02, 44.46], [-1.0, 2.81, 43.94], [-9.84, 7.22, 43.73], [-2.32, 4.15, 43.77], [-8.82, 4.74, 43.7], [-3.82, 5.27, 43.7], [-6.11, 2.67, 43.62], [-9.21, 3.07, 43.58], [-7.05, 0.12, 43.57], [-3.78, 6.93, 43.27], [-3.27, 2.8, 42.86], [-5.38, 7.19, 42.81], [-4.87, 2.44, 42.47], [-1.57, 4.66, 42.23], [-9.31, 7.55, 42.16], [-2.52, 7.19, 42.13], [-4.86, 0.78, 42.07], [-9.61, 0.26, 42.09], [-6.34, 8.64, 41.99], [-8.73, 2.79, 41.99], [-7.66, 7.35, 41.79], [-5.42, 3.48, 41.26], [-0.22, 6.51, 41.06], [-7.21, 0.91, 41.01], [-1.98, 5.87, 40.96], [-8.94, 1.38, 40.81], [-3.69, 5.35, 40.78], [-0.87, 2.02, 40.68], [-5.51, 8.02, 40.45], [-3.27, 2.81, 39.94], [-2.24, 7.22, 39.72], [-4.59, 4.15, 39.77], [-1.23, 4.74, 39.7], [-6.09, 5.27, 39.7], [-8.38, 2.67, 39.62], [-1.62, 3.07, 39.58], [-9.32, 0.12, 39.57], [-6.05, 6.93, 39.26], [-5.54, 2.8, 38.86], [-7.65, 7.19, 38.8], [-7.15, 2.45, 38.43], [-3.77, 4.65, 38.27], [-1.73, 7.57, 38.17], [-4.82, 7.18, 38.09], [-7.11, 0.77, 38.07], [-2.03, 0.3, 38.22], [-8.59, 8.61, 37.99], [-1.09, 2.81, 38.0], [-0.1, 7.33, 37.76], [-7.71, 3.43, 37.14], [-2.57, 6.63, 37.01], [-9.5, 0.91, 37.04], [-4.25, 5.8, 37.0], [-1.34, 1.39, 36.94], [-5.92, 5.22, 36.91], [-3.1, 1.93, 36.73], [-7.86, 8.06, 36.38], [-5.52, 2.66, 36.06], [-4.72, 6.97, 35.54], [-6.74, 4.17, 35.69], [-3.47, 4.65, 35.77], [-8.22, 5.35, 35.62], [-0.88, 2.53, 35.54], [-3.91, 3.0, 35.7], [-1.76, 8.94, 35.79], [-8.1, 6.97, 35.07], [-7.86, 2.74, 34.65], [-9.85, 7.05, 34.53], [-9.42, 2.25, 34.5], [-5.98, 4.5, 34.26], [-4.01, 7.37, 34.1], [-7.16, 7.37, 33.81], [-9.37, 0.55, 34.2], [-4.41, 0.04, 33.89], [-0.99, 8.45, 34.37], [-3.39, 2.64, 34.11], [-2.34, 7.11, 33.96], [-0.26, 3.12, 33.14], [-4.64, 6.59, 32.56], [-1.72, 0.5, 33.15], [-3.36, 1.27, 32.93]], "relaxed_positions_A": [[-4.94, 1.89, 7.54], [-6.58, 0.44, 7.54], [-4.94, 2.67, 9.63], [-6.58, 4.14, 9.63], [-6.57, 1.85, 12.85], [-4.93, 0.39, 12.85], [-6.57, 2.63, 14.96], [-4.93, 4.1, 14.96], [-4.93, 1.85, 18.18], [-6.57, 0.39, 18.18], [-4.93, 2.63, 20.29], [-6.57, 4.1, 20.29], [-6.57, 1.85, 23.51], [-4.93, 0.39, 23.51], [-6.57, 2.63, 25.62], [-4.93, 4.1, 25.62], [-4.97, 1.82, 28.82], [-6.55, 0.29, 28.98], [-4.95, 2.68, 30.9], [-6.63, 4.08, 31.02], [-4.94, 6.38, 7.54], [-6.58, 4.92, 7.54], [-4.94, 7.16, 9.63], [-6.58, 8.62, 9.63], [-6.57, 6.34, 12.85], [-4.93, 4.87, 12.85], [-6.57, 7.11, 14.96], [-4.93, 8.58, 14.96], [-4.93, 6.34, 18.18], [-6.57, 4.87, 18.18], [-4.93, 7.11, 20.29], [-6.57, 8.58, 20.29], [-6.57, 6.34, 23.51], [-4.93, 4.87, 23.51], [-6.57, 7.11, 25.62], [-4.93, 8.58, 25.62], [-4.93, 6.2, 29.08], [-6.63, 4.83, 28.89], [-4.88, 7.21, 31.12], [-6.62, 8.59, 31.17], [-1.65, 1.89, 7.54], [-3.3, 0.44, 7.54], [-1.65, 2.67, 9.63], [-3.3, 4.14, 9.63], [-3.29, 1.85, 12.85], [-1.64, 0.39, 12.85], [-3.29, 2.63, 14.96], [-1.64, 4.1, 14.96], [-1.64, 1.85, 18.18], [-3.29, 0.39, 18.18], [-1.64, 2.63, 20.29], [-3.29, 4.1, 20.29], [-3.29, 1.85, 23.51], [-1.64, 0.39, 23.51], [-3.29, 2.63, 25.62], [-1.64, 4.1, 25.62], [-1.59, 1.82, 28.74], [-3.3, 0.38, 28.71], [-1.71, 2.46, 30.89], [-3.22, 4.05, 30.9], [-1.65, 6.38, 7.54], [-3.3, 4.92, 7.54], [-1.65, 7.16, 9.63], [-3.3, 8.62, 9.63], [-3.29, 6.34, 12.85], [-1.64, 4.87, 12.85], [-3.29, 7.11, 14.96], [-1.64, 8.58, 14.96], [-1.64, 6.34, 18.18], [-3.29, 4.87, 18.18], [-1.64, 7.11, 20.29], [-3.29, 8.58, 20.29], [-3.29, 6.34, 23.51], [-1.64, 4.87, 23.51], [-3.29, 7.11, 25.62], [-1.64, 8.58, 25.62], [-1.56, 6.29, 28.76], [-3.24, 4.84, 28.82], [-1.6, 7.01, 30.88], [-3.17, 8.56, 30.8], [-8.23, 1.89, 7.54], [-0.01, 0.44, 7.54], [-8.23, 2.67, 9.63], [-0.01, 4.14, 9.63], [0.0, 1.85, 12.85], [-8.22, 0.39, 12.85], [0.0, 2.63, 14.96], [-8.22, 4.1, 14.96], [-8.22, 1.85, 18.18], [0.0, 0.39, 18.18], [-8.22, 2.63, 20.29], [0.0, 4.1, 20.29], [0.0, 1.85, 23.51], [-8.22, 0.39, 23.51], [0.0, 2.63, 25.62], [-8.22, 4.1, 25.62], [-8.19, 1.81, 28.95], [-9.82, 0.33, 28.79], [-8.13, 2.44, 31.11], [-0.01, 3.73, 31.64], [-8.23, 6.38, 7.54], [-0.01, 4.92, 7.54], [-8.23, 7.16, 9.63], [-0.01, 8.62, 9.63], [0.0, 6.34, 12.85], [-8.22, 4.87, 12.85], [0.0, 7.11, 14.96], [-8.22, 8.58, 14.96], [-8.22, 6.34, 18.18], [0.0, 4.87, 18.18], [-8.22, 7.11, 20.29], [0.0, 8.58, 20.29], [0.0, 6.34, 23.51], [-8.22, 4.87, 23.51], [0.0, 7.11, 25.62], [-8.22, 8.58, 25.62], [-8.25, 6.32, 28.85], [-9.82, 4.82, 28.94], [-8.22, 7.03, 31.0], [-9.84, 8.52, 30.91], [-5.24, 5.69, 52.97], [-6.95, 5.18, 52.77], [-4.22, 1.87, 52.92], [-8.63, 7.83, 52.73], [-6.6, 2.77, 51.91], [-5.17, 7.12, 51.84], [-7.72, 4.14, 51.56], [-4.48, 4.53, 51.85], [-9.19, 5.19, 51.61], [-1.78, 1.94, 51.45], [-4.84, 2.8, 51.77], [-1.85, 0.51, 51.63], [-9.05, 6.96, 51.45], [-8.88, 2.73, 51.4], [-0.78, 7.25, 50.83], [-0.36, 2.3, 50.43], [-7.01, 4.49, 50.05], [-4.76, 7.5, 50.24], [-7.79, 7.06, 50.23], [-0.11, 0.76, 49.8], [-5.16, 0.2, 50.13], [-1.67, 8.62, 49.99], [-4.3, 2.64, 50.14], [-3.07, 7.36, 50.03], [-0.86, 3.53, 49.38], [-5.51, 6.42, 49.17], [-2.68, 0.86, 49.09], [-7.35, 5.89, 48.94], [-4.41, 1.35, 48.88], [-9.07, 5.41, 48.74], [-6.21, 1.99, 48.66], [-0.98, 8.0, 48.44], [-8.6, 2.86, 48.03], [-7.53, 7.26, 47.78], [-0.07, 4.16, 47.79], [-6.62, 4.77, 47.65], [-1.57, 5.25, 47.74], [-3.84, 2.65, 47.68], [-6.95, 3.07, 47.61], [-4.76, 0.09, 47.61], [-1.53, 6.9, 47.3], [-1.02, 2.77, 46.89], [-3.13, 7.16, 46.84], [-2.62, 2.41, 46.5], [-9.19, 4.63, 46.26], [-7.06, 7.52, 46.19], [-0.28, 7.16, 46.16], [-2.61, 0.75, 46.1], [-7.37, 0.23, 46.12], [-4.09, 8.61, 46.02], [-6.48, 2.76, 46.02], [-5.41, 7.32, 45.82], [-3.17, 3.45, 45.29], [-7.84, 6.48, 45.09], [-4.96, 0.88, 45.04], [-9.59, 5.84, 44.99], [-6.69, 1.35, 44.84], [-1.45, 5.32, 44.81], [-8.48, 1.99, 44.7], [-3.26, 7.99, 44.48], [-1.02, 2.78, 43.97], [-9.86, 7.19, 43.75], [-2.34, 4.12, 43.79], [-8.84, 4.71, 43.73], [-3.84, 5.24, 43.73], [-6.13, 2.64, 43.65], [-9.23, 3.04, 43.61], [-7.07, 0.09, 43.6], [-3.8, 6.9, 43.29], [-3.29, 2.77, 42.89], [-5.4, 7.16, 42.83], [-4.89, 2.41, 42.5], [-1.59, 4.63, 42.25], [-9.33, 7.52, 42.19], [-2.55, 7.16, 42.16], [-4.88, 0.75, 42.1], [-9.64, 0.23, 42.12], [-6.36, 8.61, 42.02], [-8.75, 2.76, 42.02], [-7.68, 7.32, 41.81], [-5.44, 3.45, 41.28], [-0.24, 6.48, 41.08], [-7.23, 0.88, 41.04], [-2.0, 5.84, 40.98], [-8.96, 1.35, 40.83], [-3.72, 5.32, 40.8], [-0.89, 1.99, 40.7], [-5.53, 7.99, 40.48], [-3.29, 2.78, 39.96], [-2.27, 7.19, 39.75], [-4.61, 4.12, 39.79], [-1.25, 4.71, 39.72], [-6.11, 5.24, 39.72], [-8.4, 2.64, 39.64], [-1.64, 3.04, 39.61], [-9.34, 0.09, 39.6], [-6.07, 6.9, 39.29], [-5.56, 2.77, 38.88], [-7.67, 7.16, 38.83], [-7.17, 2.42, 38.46], [-3.81, 4.63, 38.3], [-1.75, 7.55, 38.2], [-4.85, 7.15, 38.12], [-7.12, 0.74, 38.11], [-2.04, 0.28, 38.25], [-8.61, 8.59, 38.01], [-1.12, 2.8, 38.03], [-0.11, 7.3, 37.81], [-7.73, 3.43, 37.2], [-2.6, 6.6, 37.05], [-9.5, 0.91, 37.11], [-4.28, 5.77, 37.01], [-1.36, 1.37, 36.96], [-5.94, 5.2, 36.92], [-3.11, 1.89, 36.74], [-7.88, 8.02, 36.43], [-5.52, 2.64, 36.1], [-4.72, 6.93, 35.53], [-6.77, 4.12, 35.71], [-3.48, 4.63, 35.81], [-8.24, 5.31, 35.64], [-0.88, 2.49, 35.59], [-3.93, 2.97, 35.72], [-1.72, 8.89, 35.85], [-8.1, 6.94, 35.11], [-7.86, 2.68, 34.76], [-9.84, 7.04, 34.57], [-9.42, 2.22, 34.53], [-6.01, 4.46, 34.29], [-4.0, 7.43, 34.13], [-7.13, 7.35, 33.89], [-9.34, 0.51, 34.25], [-4.38, 0.11, 33.97], [-0.98, 8.44, 34.4], [-3.42, 2.66, 34.12], [-2.33, 7.15, 33.99], [-0.21, 3.17, 33.23], [-4.6, 6.63, 32.61], [-1.72, 0.57, 33.27], [-3.36, 1.29, 32.94]], "largest_force_eV_per_A": 0.148}, "notes_on_the_results": {"warnings": ["r²SCAN all but closes P's gap, so its edges are less sure.", "As₂O₅'s bare levels, and so the dipole, are those of its partly filled plane, and may be far from a real surface's. So may the line-up, where the crystals hardly bond."]}, "run_times": ["structure search with the learned potential PET-MAD and D3 (260 atoms): 1,235 s on 16 vCPUs (AMD EPYC).", "r²SCAN+rVV10 potentials and edges of a bulk crystal in our DFT code, 2 runs (4 to 28 atoms): 6 to 23 s each on 16 vCPUs (AMD EPYC, Intel Xeon).", "HSE06 band edges of a bulk crystal in our DFT code (4 atoms): 7 s on 16 vCPUs (AMD EPYC).", "HSE06 band edges of a bulk crystal in our DFT code (28 atoms): 14 s on 60 vCPUs (AMD EPYC).", "r²SCAN+rVV10 relaxation of a slab in our DFT code, 3 runs (120 to 260 atoms): 85 to 1,724 s each on 16 vCPUs (Intel Xeon).", "r²SCAN+rVV10 single point of a slab in our DFT code, 3 runs (120 to 260 atoms): 111 to 461 s each on 16 vCPUs (Intel Xeon)."]}